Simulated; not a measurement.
{"series": "Ordered monolayers: R = phenyl; bare Ru(0001); 3.17 molecules per nm²", "what_changes": "the head", "about": "These values are gathered from the members' own records, and the series may have further members that aren't given here. A pair of members is compared in the methods that have both. The methods disagree on it if two put it in opposite orders, each by more than any stated margin, and it's otherwise too close to tell if one is within that margin. Signs are counted likewise. A percentage is null where the mean size is within the margin. Agreement between methods doesn't show that they're right.", "quantities": [{"quantity": "the energy of the equation, per molecule, in eV", "methods_and_checks": ["Plane-wave PAW DFT in VASP 6.6.1, at 0 K with no vibrations. rev-vdW-DF2 relaxed the structures, and r²SCAN+rVV10, optB88-vdW and BEEF-vdW are single points on those. These calculations missed our marks against measured monolayers, as their changes of work function are off by 69 to 87%, mostly too negative, and their energies are unchecked. A second, harder search of 55 random layers found a packing over 0.1 eV lower for 3 of them, by up to 0.3 eV (16%). It moved their changes of work function, which depend strongly on the packing, by about 0.14 eV (12%) on average, and by up to 1.6 eV."], "members": [{"member": "R–COOH → RCOO* + ½ H₂", "note": "A ring has leant over, and binds the metal through its own carbons, so its values are unlike an upright layer's, which in BEEF-vdW is often the lower.", "rev-vdW-DF2": -2.39, "r²SCAN+rVV10": -2.68, "optB88-vdW": -2.33, "BEEF-vdW": -1.44}, {"member": "R–C≡CH → RCC* + ½ H₂", "note": "A ring has leant over, and binds the metal through its own carbons, so its values are unlike an upright layer's, which in BEEF-vdW is often the lower.", "rev-vdW-DF2": -3.11, "r²SCAN+rVV10": -3.38, "optB88-vdW": -2.82, "BEEF-vdW": -2.04}, {"member": "R–NH₂ → RNH₂*", "note": "A ring has leant over, and binds the metal through its own carbons, so its values are unlike an upright layer's, which in BEEF-vdW is often the lower.", "rev-vdW-DF2": -1.78, "r²SCAN+rVV10": -1.98, "optB88-vdW": -1.69, "BEEF-vdW": -0.84}, {"member": "R–OH → RO* + ½ H₂", "note": "A ring has leant over, and binds the metal through its own carbons, so its values are unlike an upright layer's, which in BEEF-vdW is often the lower.", "rev-vdW-DF2": -1.9, "r²SCAN+rVV10": -2.12, "optB88-vdW": -1.88, "BEEF-vdW": -1.19}, {"member": "R–PO(OH)₂ → RPO₃* + H₂", "note": "A ring has leant over, and binds the metal through its own carbons, so its values are unlike an upright layer's, which in BEEF-vdW is often the lower.", "rev-vdW-DF2": -2.41, "r²SCAN+rVV10": -2.68, "optB88-vdW": -2.4, "BEEF-vdW": -1.33}, {"member": "R–PO(OH)₂ → RPO₃H* + ½ H₂", "note": "A ring has leant over, and binds the metal through its own carbons, so its values are unlike an upright layer's, which in BEEF-vdW is often the lower.", "rev-vdW-DF2": -2.88, "r²SCAN+rVV10": -3.28, "optB88-vdW": -2.83, "BEEF-vdW": -1.69}, {"member": "R–SH → RS* + ½ H₂", "note": "A ring has leant over, and binds the metal through its own carbons, so its values are unlike an upright layer's, which in BEEF-vdW is often the lower.", "rev-vdW-DF2": -3.09, "r²SCAN+rVV10": -3.32, "optB88-vdW": -2.91, "BEEF-vdW": -2.21}, {"member": "R–SO₃H → RSO₃* + ½ H₂", "note": "A ring has leant over, and binds the metal through its own carbons, so its values are unlike an upright layer's, which in BEEF-vdW is often the lower.", "rev-vdW-DF2": -2.69, "r²SCAN+rVV10": -3.07, "optB88-vdW": -2.65, "BEEF-vdW": -1.63}], "agreement": {"margin": 0.1, "all methods": {"on_each_member's_sign": {"agree": 8, "disagree": 0}, "on_each_pair's_order": {"agree": 23, "disagree": 0, "too_close_to_tell": 5}}, "r²SCAN+rVV10 against rev-vdW-DF2": {"on_each_member's_sign": {"agree": 8, "disagree": 0}, "on_each_pair's_order": {"agree": 24, "disagree": 0, "too_close_to_tell": 4}, "mean_difference": -0.282, "mean_absolute_difference_as_percent_of_the_mean_size": 11.2, "mean_absolute_difference_in_changes_between_members_as_percent_of_their_mean_size": 14.0}, "optB88-vdW against rev-vdW-DF2": {"on_each_member's_sign": {"agree": 8, "disagree": 0}, "on_each_pair's_order": {"agree": 24, "disagree": 0, "too_close_to_tell": 4}, "mean_difference": 0.0925, "mean_absolute_difference_as_percent_of_the_mean_size": 3.7, "mean_absolute_difference_in_changes_between_members_as_percent_of_their_mean_size": 17.2}, "BEEF-vdW against rev-vdW-DF2": {"on_each_member's_sign": {"agree": 8, "disagree": 0}, "on_each_pair's_order": {"agree": 25, "disagree": 0, "too_close_to_tell": 3}, "mean_difference": 0.985, "mean_absolute_difference_as_percent_of_the_mean_size": 38.9, "mean_absolute_difference_in_changes_between_members_as_percent_of_their_mean_size": 28.6}}}, {"quantity": "the change of work function, in eV", "methods_and_checks": ["Plane-wave PAW DFT in VASP 6.6.1, at 0 K with no vibrations. rev-vdW-DF2 relaxed the structures, and r²SCAN+rVV10, optB88-vdW and BEEF-vdW are single points on those. These calculations missed our marks against measured monolayers, as their changes of work function are off by 69 to 87%, mostly too negative, and their energies are unchecked. A second, harder search of 55 random layers found a packing over 0.1 eV lower for 3 of them, by up to 0.3 eV (16%). It moved their changes of work function, which depend strongly on the packing, by about 0.14 eV (12%) on average, and by up to 1.6 eV."], "members": [{"member": "R–COOH → RCOO* + ½ H₂", "note": "A ring has leant over, and binds the metal through its own carbons, so its values are unlike an upright layer's, which in BEEF-vdW is often the lower.", "rev-vdW-DF2": -1.36, "r²SCAN+rVV10": -1.34, "optB88-vdW": -1.3, "BEEF-vdW": -1.17}, {"member": "R–C≡CH → RCC* + ½ H₂", "note": "A ring has leant over, and binds the metal through its own carbons, so its values are unlike an upright layer's, which in BEEF-vdW is often the lower.", "rev-vdW-DF2": -1.47, "r²SCAN+rVV10": -1.46, "optB88-vdW": -1.43, "BEEF-vdW": -1.29}, {"member": "R–NH₂ → RNH₂*", "note": "A ring has leant over, and binds the metal through its own carbons, so its values are unlike an upright layer's, which in BEEF-vdW is often the lower.", "rev-vdW-DF2": -2.26, "r²SCAN+rVV10": -2.31, "optB88-vdW": -2.23, "BEEF-vdW": -2.11}, {"member": "R–OH → RO* + ½ H₂", "note": "A ring has leant over, and binds the metal through its own carbons, so its values are unlike an upright layer's, which in BEEF-vdW is often the lower.", "rev-vdW-DF2": -1.37, "r²SCAN+rVV10": -1.34, "optB88-vdW": -1.31, "BEEF-vdW": -1.17}, {"member": "R–PO(OH)₂ → RPO₃* + H₂", "note": "A ring has leant over, and binds the metal through its own carbons, so its values are unlike an upright layer's, which in BEEF-vdW is often the lower.", "rev-vdW-DF2": -0.12, "r²SCAN+rVV10": 0.0, "optB88-vdW": -0.06, "BEEF-vdW": 0.11}, {"member": "R–PO(OH)₂ → RPO₃H* + ½ H₂", "note": "A ring has leant over, and binds the metal through its own carbons, so its values are unlike an upright layer's, which in BEEF-vdW is often the lower.", "rev-vdW-DF2": -2.22, "r²SCAN+rVV10": -2.2, "optB88-vdW": -2.17, "BEEF-vdW": -2.0}, {"member": "R–SH → RS* + ½ H₂", "note": "A ring has leant over, and binds the metal through its own carbons, so its values are unlike an upright layer's, which in BEEF-vdW is often the lower.", "rev-vdW-DF2": -1.77, "r²SCAN+rVV10": -1.74, "optB88-vdW": -1.71, "BEEF-vdW": -1.56}, {"member": "R–SO₃H → RSO₃* + ½ H₂", "note": "A ring has leant over, and binds the metal through its own carbons, so its values are unlike an upright layer's, which in BEEF-vdW is often the lower.", "rev-vdW-DF2": -1.55, "r²SCAN+rVV10": -1.51, "optB88-vdW": -1.49, "BEEF-vdW": -1.32}], "agreement": {"margin": 0.3, "all methods": {"on_each_member's_sign": {"agree": 7, "disagree": 0, "too_close_to_tell": 1}, "on_each_pair's_order": {"agree": 19, "disagree": 0, "too_close_to_tell": 9}}, "r²SCAN+rVV10 against rev-vdW-DF2": {"on_each_member's_sign": {"agree": 7, "disagree": 0, "too_close_to_tell": 1}, "on_each_pair's_order": {"agree": 19, "disagree": 0, "too_close_to_tell": 9}, "mean_difference": 0.0275, "mean_absolute_difference_as_percent_of_the_mean_size": 2.6, "mean_absolute_difference_in_changes_between_members_as_percent_of_their_mean_size": 6.7}, "optB88-vdW against rev-vdW-DF2": {"on_each_member's_sign": {"agree": 7, "disagree": 0, "too_close_to_tell": 1}, "on_each_pair's_order": {"agree": 19, "disagree": 0, "too_close_to_tell": 9}, "mean_difference": 0.0525, "mean_absolute_difference_as_percent_of_the_mean_size": 3.5, "mean_absolute_difference_in_changes_between_members_as_percent_of_their_mean_size": 1.7}, "BEEF-vdW against rev-vdW-DF2": {"on_each_member's_sign": {"agree": 7, "disagree": 0, "too_close_to_tell": 1}, "on_each_pair's_order": {"agree": 19, "disagree": 0, "too_close_to_tell": 9}, "mean_difference": 0.201, "mean_absolute_difference_as_percent_of_the_mean_size": 13.3, "mean_absolute_difference_in_changes_between_members_as_percent_of_their_mean_size": 4.4}}}]}